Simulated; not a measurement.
{"formula": "RaBOF3", "space_group": "P2_1/c", "property": "Bader charges", "method": {"name": "r²SCAN, with Bader's analysis of the density", "program": "our DFT code", "known_error": "In our tests on over 100 crystals, our DFT code's and VASP's mean charges of an element differed by 0.01 e in the median, and by about 0.3 e at most, in perchlorates, where our DFT code's match a calculation with all the electrons."}, "notes": ["A Bader charge is not an oxidation state: in a salt it's usually smaller, and in an alloy it also counts how the atoms share the space.", "Our own script averages the atoms' charges, and gives any maximum of the density on a bond between two like atoms of a non-metal or metalloid to those atoms.", "The values leave out spin–orbit coupling.", "The remaining notes are on the crystal's structure and ground state.", "Nearly all the compounds of Ra from which the hull is built are copies of like elements' compounds, so a missing competing phase is likelier than usual.", "The gap of a halide in r²SCAN is typically 25 to 35% too narrow, by our tests."], "structure": {"cell": {"a": 4.712, "b": 15.592, "c": 4.508, "beta": 92.32}, "sites": [["Ra", "4e", 0.2367, 0.0952, 0.2574], ["B", "4e", 0.2843, 0.7115, 0.6942], ["O", "4e", 0.206, 0.7208, 0.3859], ["F", "4e", 0.1707, 0.6298, 0.786], ["F", "4e", 0.2598, 0.5032, 0.2585], ["F", "4e", 0.4064, 0.1986, 0.7705]], "relaxed_in": "r²SCAN", "starting_structure": "a guess, made by putting other elements into another crystal's structure, with its cell estimated from like compounds, by learned potentials and a fit to DFT's volumes"}, "values": {"mean_charges_e": {"Ra": 1.78, "B": 2.48, "O": -1.64, "F": -0.87}, "mean_basin_volumes_Å3": {"Ra": 26.5, "B": 1.1, "O": 13.8, "F": 13.8}}, "ground_state": {"method": "r²SCAN", "program": "our DFT code", "energy_above_hull_meV_per_atom": 0, "magnetic_order": "none"}, "run_times": {"this_property": ["Our DFT code, r²SCAN single point with Bader charges (24 atoms, 112 k-points): 27 s on 16 vCPUs (Intel Xeon)."]}}